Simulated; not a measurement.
{"series": "Paramagnetic pairs with Bi on a site of Si in silicon, at the charge 0", "what_changes": "its partner (a small v is a vacancy)", "about": "These values are gathered from the members' own records, and the series may have further members that aren't given here. A pair of members is compared in the methods that have both. The methods disagree on it if two put it in opposite orders, each by more than any stated margin, and it's otherwise too close to tell if one is within that margin. Signs are counted likewise. A percentage is null where the mean size is within the margin. Agreement between methods doesn't show that they're right.", "quantities": [{"quantity": "the principal hyperfine coupling of ²⁹Si, for the shell and along the axis where it's largest in HSE06, in MHz", "methods_and_checks": ["These are calculated by DFT in VASP, in HSE06, a dielectric-dependent PBE0, r²SCAN and PBEsol, all at HSE06's static structure, with no spin–orbit coupling. Even in the hybrids, a small isotropic part can be off by tens of per cent or more for that reason, as each record's tests on radicals show. Each cell has one k-point. For the same spin density a coupling goes as 1/S. Against measured couplings, HSE06's median error in size was 7% for nuclei other than transition-metal guests' own, which passed our check, and 39% for those, which missed it: d³ and d⁵ ions were too small, and the d⁷ and d⁸ ions of Co, Ni and Cu too large."], "members": [{"member": "C_Si, S = 1/2", "note": "In PBEsol this coupling differs between the one k-point and a mesh by 13% of the larger.", "HSE06": -40.0, "DD-PBE0": -34.6, "r²SCAN": -44.7, "PBEsol": -28.1}, {"member": "Pt_Si, S = 1/2", "note": "another state is close; the PAW file's error in its metal's a is large. In PBEsol this coupling differs between the one k-point and a mesh by 30% of the larger.", "HSE06": -37.9, "DD-PBE0": -34.5, "r²SCAN": -37.4, "PBEsol": -27.1}, {"member": "S_Si, S = 1/2", "note": "its one k-point may be rough; its spin is spread widely. In PBEsol this coupling differs between the one k-point and a mesh by 21% of the larger.", "HSE06": -45.5, "DD-PBE0": -39.7, "r²SCAN": -53.1, "PBEsol": -30.8}, {"member": "Se_Si, S = 1/2", "note": "its spin is spread widely. In PBEsol this coupling differs between the one k-point and a mesh by 17% of the larger.", "HSE06": -44.5, "DD-PBE0": -37.9, "r²SCAN": -53.6, "PBEsol": -29.9}, {"member": "Si_i, S = 1/2", "HSE06": -81.4, "DD-PBE0": -82.5, "r²SCAN": -86.5, "PBEsol": -82.4}, {"member": "Te_Si, S = 1/2", "note": "its spin is spread widely", "HSE06": -30.6, "DD-PBE0": -26.4, "r²SCAN": -39.3, "PBEsol": -22.2}, {"member": "Zn_Si, S = 1/2", "note": "its spin is spread widely. In PBEsol this coupling differs between the one k-point and a mesh by 17% of the larger.", "HSE06": -137.0, "DD-PBE0": -104.0, "r²SCAN": -116.0, "PBEsol": -83.0}, {"member": "v_Si, S = 1/2", "note": "another state is close; has opposed spins. In PBEsol this coupling differs between the one k-point and a mesh by 18% of the larger.", "HSE06": -383.0, "DD-PBE0": -320.0, "r²SCAN": -391.0, "PBEsol": -243.0}], "agreement": {"margin": 1.0, "all methods": {"on_each_member's_sign": {"agree": 8, "disagree": 0}, "on_each_pair's_order": {"agree": 24, "disagree": 1, "too_close_to_tell": 3}}, "DD-PBE0 against HSE06": {"on_each_member's_sign": {"agree": 8, "disagree": 0}, "on_each_pair's_order": {"agree": 26, "disagree": 0, "too_close_to_tell": 2}, "mean_difference": 15.0, "mean_absolute_difference_as_percent_of_the_mean_size": 15.3, "mean_absolute_difference_in_changes_between_members_as_percent_of_their_mean_size": 19.6}, "r²SCAN against HSE06": {"on_each_member's_sign": {"agree": 8, "disagree": 0}, "on_each_pair's_order": {"agree": 26, "disagree": 1, "too_close_to_tell": 1}, "mean_difference": -2.71, "mean_absolute_difference_as_percent_of_the_mean_size": 8.1, "mean_absolute_difference_in_changes_between_members_as_percent_of_their_mean_size": 8.7}, "PBEsol against HSE06": {"on_each_member's_sign": {"agree": 8, "disagree": 0}, "on_each_pair's_order": {"agree": 25, "disagree": 0, "too_close_to_tell": 3}, "mean_difference": 31.7, "mean_absolute_difference_as_percent_of_the_mean_size": 31.9, "mean_absolute_difference_in_changes_between_members_as_percent_of_their_mean_size": 39.8}}}]}